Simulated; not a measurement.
{"subject": "a clean grain boundary", "material": "MoP (WC type)", "boundary": "(20-25) twin boundary", "method": "Plane-wave PAW DFT in our DFT code, at 0 K, without vibrations or spin–orbit coupling. The cell is a periodic bicrystal of 84 atoms, with two equivalent boundaries about 12 Å apart. r²SCAN relaxed its atoms (to 0.01 eV/Å, from a shaken start in place of the program's test for saddles) and its third vector, with the other two held at r²SCAN's bulk lattice. The boundary's energy is the bicrystal's excess over the perfect crystal, on the same k-points in the plane. The work of separation is the energy to part one boundary into two faces in the same repeat, so it has no plastic work and no larger reconstruction. The faces are as the cut leaves them, and may keep part of the boundary. r²SCAN relaxed the faces on a coarser mesh, and their energy is on the bicrystal's. The values in PBEsol and RPBE are single points on r²SCAN's structures, scaled evenly to each method's own bulk volume. The bicrystal's mesh has 72 k-points, a Gaussian smearing of 0.15 eV is extrapolated to none, and the smooth cutoff's middle is 450 eV in r²SCAN, 450 eV in PBEsol and 450 eV in RPBE. The search for lower electronic states was on for these energies.", "search": "Potentials only proposed the structures. 4,545 trials, many with annealing, varied the grains' slide and the boundary's number of atoms, in repeats of up to 2 coincidence cells, at the crystal's own composition. Most ran on the learned potential NEP89, and the learned potential PET-MAD ranked the best. The first two searches, which were independent, ended on the same energy. r²SCAN relaxed 4 candidates, and this is the lowest that ended soundly, or the simplest within 0.003 J/m² plus 0.7% of it. The cut is the weakest that the potential found among 81 flat and wavy ones.", "lab_check": "Our energies of conducting compounds' boundaries have no lab check, as we found no usable measurement.", "our_tests": "These are of samples from all our crystals. Of 62 boundaries searched again, about three times as long and from other seeds, 4 fell by 3 to 5% in energy and no other by over 1%. In 30, grains 1.7 times as thick changed the energy by 1.3% on average (at most 6.5%), and the excess volume by 0.03 Å (10% of its mean). Relaxing 13 again, with no symmetry and the program's own tolerances and test for saddles, left 12 within 0.5%, while one grain of the other transformed. On six, VASP's r²SCAN was within 3% of our DFT code's in the work of separation, and in the energy within 4%, or 0.003 J/m² for a twin of 0.02.", "doubts": ["Its work of separation is an upper bound, as a larger repeat or a further search may find a weaker cut.", "Some of these results are doubtful; see the notes after them."], "geometry": {"relation": "The upper grain is the lower one turned by 180° about the boundary's normal.", "disorientation_deg": 76, "lower_grain's_directions": {"x": "[1-210]", "y": "[50-5-4]"}, "r²SCAN_lattice_constants_A": [3.235, 3.235, 3.181], "in_series": ["twins by 180° on planes through [1-210], at 49° (twice the plane's angle to (0001))"]}, "boundary_energy_J_m2": {"r²SCAN": 1.671, "PBEsol": 1.655, "RPBE": 1.47}, "work_of_separation_J_m2": {"r²SCAN": 3.41, "PBEsol": 3.82, "RPBE": 2.8}, "agreement": "The methods agree on the sign of the boundary's energy, and span 12% of r²SCAN's value. The methods agree on the sign of the work of separation, and span 30% of r²SCAN's value.", "r²SCAN_plain_faces": {"about": "r²SCAN relaxed the perfect crystal's slab, 14 Å thick or more and in its smallest repeat, at the flat cut on this plane that the potential found weakest. Where the grains' planes differ, it's the mean of their two slabs. The work to those faces is the work of that cleaving less the boundary's energy.", "work_of_cleaving_the_perfect_crystal_J_m2": 5.26, "work_of_separation_to_those_faces_J_m2": 3.58}, "r²SCAN_form": {"about": "A bond joins unlike atoms within 3.07 Å, so any between like atoms go uncounted. An atom is disturbed if its nearest shells, of twelve or more atoms, lie, as a root mean square, over a tenth of the shortest bond from their places in either grain. A hole's radius is the distance from its middle to the nearest nucleus. Counts are for one boundary.", "excess_volume_A3_per_A2": 0.28, "repeat_in_coincidence_cells": 1, "repeat's_area_A2": 49.8, "the_boundary's_plane_is": "no mirror or glide plane", "disturbed_atoms_per_nm2": 36.2, "net_bonds_missing_per_nm2": 10.0, "bonds_cut_in_separation_per_nm2": 22.1, "shortest_distances_A": {"bicrystal": {"Mo–Mo": 2.59, "Mo–P": 2.38, "P–P": 3.0}, "bulk": {"Mo–Mo": 3.18, "Mo–P": 2.45, "P–P": 3.18}}, "roomiest_hole's_radius_A": {"bicrystal": 2.24, "bulk": 2.03}}, "r²SCAN_sites": {"about": "The 12 most disturbed of the boundary's unlike sites, and then the bulk's.", "columns": ["element", "height_over_the_boundary_A", "in_each_repeat", "bonds", "shortest_bond_A", "mean_bond_A", "voronoi_volume_A3", "bader_charge_e"], "rows": [["P", -0.4, 1, 6, 2.41, 2.49, 15.6, -0.82], ["Mo", -1.66, 1, 5, 2.38, 2.47, 14.8, 0.73], ["Mo", -0.5, 1, 7, 2.46, 2.56, 15.1, 0.94], ["Mo", 0.96, 1, 5, 2.45, 2.5, 15.6, 0.78], ["P", -1.75, 1, 5, 2.45, 2.51, 16.3, -0.72], ["P", 0.71, 1, 4, 2.41, 2.43, 16.4, -0.57], ["Mo", -2.66, 1, 5, 2.38, 2.42, 15.4, 0.77], ["P", 1.46, 1, 6, 2.39, 2.42, 13.9, -0.91], ["Mo", -0.31, 1, 5, 2.42, 2.45, 15.9, 0.77], ["Mo", 0.93, 1, 5, 2.39, 2.44, 14.7, 0.69], ["Mo", 2.62, 1, 5, 2.38, 2.4, 14.0, 0.65], ["P", 2.85, 1, 6, 2.38, 2.51, 15.4, -0.82], ["Mo", "bulk", null, 6, 2.45, 2.45, 14.4, 0.81], ["P", "bulk", null, 6, 2.45, 2.45, 14.4, -0.81]]}, "r²SCAN_other_forms": [{"repeat_in_coincidence_cells": 1, "boundary_energy_J_m2": 1.71, "excess_volume_A3_per_A2": 0.28}, {"repeat_in_coincidence_cells": 1, "boundary_energy_J_m2": 1.881, "excess_volume_A3_per_A2": 0.39}], "r²SCAN_structure": {"about": "The relaxed bicrystal, in Cartesian Å. One boundary lies at z = 12.45, and the other at about 0.", "cell": [[3.235, 0.0, 0.0], [-1.618, 15.386, 0.0], [0.0, 0.0, 24.898]], "atoms": ["P 0.81 7.88 0.71", "Mo 0.81 4.00 0.93", "Mo -0.81 13.99 0.96", "P 0.81 1.67 1.46", "P -0.81 10.46 1.57", "Mo 2.43 6.47 1.82", "Mo 2.43 0.34 2.62", "P 2.43 4.19 2.69", "Mo 0.81 9.05 2.81", "P 0.81 13.36 2.85", "P 0.81 6.75 3.65", "Mo 0.81 2.74 3.74", "Mo -0.81 11.72 3.79", "P 0.81 0.41 4.41", "P -0.81 9.34 4.62", "Mo 2.43 5.32 4.82", "Mo 0.81 14.23 5.26", "P 2.43 2.97 5.56", "P 0.81 11.88 5.70", "Mo 0.81 7.85 5.81", "Mo 0.81 1.46 6.59", "P 0.81 5.51 6.65", "Mo -0.81 10.39 6.80", "P -0.81 14.45 7.11", "P -0.81 8.03 7.63", "Mo 2.43 4.04 7.76", "Mo 0.81 12.89 8.03", "P 2.43 1.65 8.40", "P 0.81 10.50 8.63", "Mo 0.81 6.58 8.85", "Mo 0.81 0.10 9.39", "P 0.81 4.26 9.63", "Mo -0.81 9.18 9.78", "P -0.81 13.08 9.87", "Mo 2.43 2.69 10.60", "P 2.43 6.91 10.70", "Mo 0.81 11.49 10.79", "P 2.43 0.28 11.23", "Mo 0.81 5.36 11.95", "P -0.81 10.01 12.05", "Mo -0.81 14.04 12.14", "P 0.81 2.94 12.42", "P 0.81 7.51 13.15", "Mo 0.81 11.39 13.38", "Mo 2.43 1.39 13.41", "P 0.81 13.71 13.91", "P 2.43 4.93 14.01", "Mo -0.81 8.91 14.27", "Mo -0.81 15.04 15.07", "P -0.81 11.20 15.14", "Mo 0.81 6.34 15.26", "P 0.81 2.03 15.30", "P 0.81 8.64 16.10", "Mo 0.81 12.65 16.19", "Mo 2.43 3.67 16.24", "P 0.81 14.97 16.86", "P 2.43 6.05 17.07", "Mo -0.81 10.07 17.27", "Mo 0.81 1.15 17.71", "P -0.81 12.42 18.01", "P 0.81 3.50 18.15", "Mo 0.81 7.54 18.26", "Mo 0.81 13.93 19.04", "P 0.81 9.87 19.10", "Mo 2.43 5.00 19.25", "P 2.43 0.94 19.56", "P 2.43 7.35 20.08", "Mo -0.81 11.35 20.21", "Mo 0.81 2.50 20.48", "P -0.81 13.74 20.85", "P 0.81 4.89 21.08", "Mo 0.81 8.80 21.30", "Mo 0.81 15.28 21.84", "P 0.81 11.12 22.08", "Mo 2.43 6.20 22.23", "P 2.43 2.30 22.32", "Mo -0.81 12.69 23.05", "P -0.81 8.48 23.15", "Mo 0.81 3.89 23.24", "P -0.81 15.10 23.68", "Mo 0.81 10.03 24.40", "P 2.43 5.38 24.50", "Mo 2.43 1.35 24.58", "P 0.81 12.44 24.87"]}, "notes_on_the_results": {"doubts": ["Few or none of the search's random starts led straight to this form, so a lower one may well exist.", "The grains are distorted even in their middles (an atom's neighbours lie up to 0.22 Å from their places), so the two boundaries interact. ", "Its other forms may differ from it only in their grains' thickness.", "In r²SCAN the cleaved cell is spin-polarised."]}, "run_times": ["search for the boundary's low forms, on the learned potential NEP89 (in LAMMPS) and the learned potential PET-MAD, 4 runs: 875 to 1,228 s each on 16 vCPUs (AMD EPYC, Intel Xeon).", "r²SCAN relaxation of the bulk, in our DFT code (2 atoms): 25 s on 16 vCPUs (AMD EPYC).", "r²SCAN relaxation of one form of the boundary, with single points of it and of the perfect crystal, in our DFT code, 3 runs (84 atoms): 322 to 600 s each on 16 vCPUs (Intel Xeon).", "r²SCAN relaxation of one form of the boundary, with single points of it and of the perfect crystal, in our DFT code (164 atoms): 1,903 s on 32 vCPUs (Intel Xeon).", "r²SCAN single points of the bicrystal and the perfect crystal, in our DFT code, 3 runs (84 atoms): 56 to 65 s each on one H100.", "search for the weakest cut, on the learned potential PET-MAD (84 atoms): 85 s on 16 vCPUs (AMD EPYC).", "r²SCAN relaxation and single point of the cleaved cell, in our DFT code, 2 runs (50 to 84 atoms): 37 to 141 s each on one H100.", "PBEsol relaxation of the bulk, in our DFT code (2 atoms): 21 s on 16 vCPUs (AMD EPYC).", "PBEsol single points of the bicrystal and the perfect crystal, in our DFT code (84 atoms): 36 s on one H100.", "PBEsol single point of the cleaved cell, in our DFT code (84 atoms): 28 s on one H100.", "RPBE relaxation of the bulk, in our DFT code (2 atoms): 25 s on 16 vCPUs (AMD EPYC).", "RPBE single points of the bicrystal and the perfect crystal, in our DFT code (84 atoms): 33 s on one H100.", "RPBE single point of the cleaved cell, in our DFT code (84 atoms): 30 s on one H100.", "search for the perfect crystal's weakest flat cut, on the learned potential PET-MAD (50 atoms): 32 s on 8 vCPUs (AMD EPYC)."]}